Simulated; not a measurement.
{"property": "the energy of A steps against B steps, from triangular islands", "crystal": "hcp Co", "terrace": "(0001)", "island_atoms": 15, "series": ["Triangular islands of Co on Co(0001), by the island's size", "Triangular islands of 15 atoms on their own metals' close-packed faces, by the metal"], "method": "Plane-wave PAW DFT in VASP 6.6.1, in r²SCAN+rVV10, PBEsol and RPBE, with the dataset Co (made for PBE), a cutoff of 400 eV and 0.3 eV of first-order Methfessel–Paxton smearing, from which the energies are extrapolated to none. In rVV10, b is 11.95. PBEsol relaxed the atoms, keeping their symmetry, until no force passed 0.014 eV/Å, with rough real-space projectors and 4 k-points in the whole zone. Each method's energy is a single point on that structure, stretched to the method's own bulk lattice, on 9 k-points in PBEsol and as dense a mesh in the others. The runs began ferromagnetic, with collinear spins. There is no spin–orbit, zero-point or thermal term. No reconstruction was tried, though some real faces and edges have one. Each island lies on a 6×6 slab of 4 layers, whose lower half is held (159 atoms in all). The single points have a dipole correction.", "definitions": "Two equilateral islands of 15 Co atoms, one layer high and on the crystal's own sites, point opposite ways. One has only A steps, with square microfacets, and the other only B steps, with triangular ones. A positive difference favours B steps. It includes the corners' difference and the islands' interaction with their periodic images, so it only approaches that of long steps. The outline is taken as that of a triangle with the island's area, 16.4 atomic lengths, where an atomic length is the distance between the terrace's nearest neighbours.", "known_errors": "It hasn't been checked against measurements. The slab's thickness and the cell's width weren't varied, so their errors are unknown. For cobalt, r²SCAN+rVV10 may be unreliable. Unlike PBEsol, RPBE and the LDA, it puts the fcc crystal below the hcp one in our runs, and its energies of steps on fcc Co(100) are 53 to 71% above PBEsol's.", "A_island's_energy_minus_the_B_island's_meV": {"r²SCAN+rVV10": 359, "PBEsol": 691, "RPBE": 609}, "that_for_each_atomic_length_of_outline_meV": {"r²SCAN+rVV10": 21.8, "PBEsol": 42.1, "RPBE": 37.1}, "agreement": "The methods agree on its sign, and their range is 60% of their mean.", "change_in_PBEsol's_difference_on_the_relaxation's_coarser_k_mesh_and_projectors": "-6 meV (1%)", "in_PBEsol": {"atomic_length_ang": 2.454, "A island": {"fall_by_relaxation_eV": 0.55, "mean_bond_within_the_island_ang": 2.421, "mean_height_above_the_clean_terrace_ang": 1.87, "work_function_eV": 4.52, "island's_atoms_ang": ["Co 2.42 1.40 13.21", "Co 1.17 -0.68 13.28", "Co -0.03 -2.82 13.30", "Co -1.28 -4.93 13.28", "Co -2.45 -7.04 13.21", "Co 0.00 1.36 13.28", "Co -1.24 -0.72 13.31", "Co -2.45 -2.82 13.31", "Co -3.63 -4.93 13.28", "Co -2.45 1.38 13.30", "Co -3.67 -0.72 13.31", "Co -4.88 -2.82 13.30", "Co -4.90 1.36 13.28", "Co -6.08 -0.68 13.28", "Co -7.33 1.40 13.21"], "their_moments_muB": [1.94, 1.8, 1.8, 1.8, 1.94, 1.8, 1.66, 1.66, 1.8, 1.8, 1.66, 1.8, 1.8, 1.8, 1.94]}, "B island": {"fall_by_relaxation_eV": 0.67, "mean_bond_within_the_island_ang": 2.41, "mean_height_above_the_clean_terrace_ang": 1.88, "work_function_eV": 4.52, "island's_atoms_ang": ["Co 2.53 1.46 13.22", "Co 3.74 3.53 13.29", "Co 4.96 5.64 13.29", "Co 6.18 7.75 13.29", "Co 7.36 9.83 13.22", "Co 4.93 1.47 13.29", "Co 6.15 3.55 13.34", "Co 7.36 5.65 13.34", "Co 8.55 7.75 13.29", "Co 7.36 1.47 13.29", "Co 8.57 3.55 13.34", "Co 9.77 5.64 13.29", "Co 9.80 1.47 13.29", "Co 10.98 3.53 13.29", "Co 12.19 1.46 13.22"], "their_moments_muB": [1.92, 1.78, 1.77, 1.78, 1.92, 1.78, 1.66, 1.66, 1.78, 1.77, 1.66, 1.77, 1.78, 1.78, 1.92]}}, "bulk_lattices_ang": {"r²SCAN+rVV10": {"a": 2.465, "c": 4.004}, "PBEsol": {"a": 2.454, "c": 3.961}, "RPBE": {"a": 2.514, "c": 4.067}}, "bulk_moments_muB": {"r²SCAN+rVV10": 1.8, "PBEsol": 1.59, "RPBE": 1.66}, "doubts": ["Some of these results are doubtful; see the notes after them."], "notes_on_the_results": {"doubts": ["The single points leave forces of up to 0.30 eV/Å in r²SCAN+rVV10, so relaxing further in that method would change the energy more than usual."]}, "run_times": ["r²SCAN+rVV10 fit of a bulk lattice, in VASP (2 atoms): 2,502 s on 16 vCPUs (AMD EPYC).", "PBEsol fit of a bulk lattice, in VASP (2 atoms): 775 s on 16 vCPUs (AMD EPYC).", "RPBE fit of a bulk lattice, in VASP (2 atoms): 839 s on 16 vCPUs (AMD EPYC).", "PBEsol relaxation of a slab, in VASP (4 atoms): 56 s on 16 vCPUs (AMD EPYC).", "PBEsol relaxation of a slab, in VASP, which ended unfinished, 3 runs (159 atoms): 7,323 to 7,865 s each on 32 vCPUs (AMD EPYC).", "PBEsol relaxation of a slab, in VASP, 2 runs (159 atoms): 5,674 to 5,996 s each on 32 vCPUs (AMD EPYC).", "r²SCAN+rVV10 single point of a slab, in VASP, 2 runs (159 atoms): 17,404 to 19,379 s each on 32 vCPUs (AMD EPYC).", "PBEsol single point of a slab, in VASP, 2 runs (159 atoms): 11,836 to 14,184 s each on 32 vCPUs (AMD EPYC).", "RPBE single point of a slab, in VASP, 2 runs (159 atoms): 11,293 to 16,982 s each on 32 vCPUs (AMD EPYC)."]}